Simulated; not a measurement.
{"material": "perovskite SrTiO₃ with 2 Hf for Ti in 8 formula units, with its cations in a quasi-random order, stress-free", "wanted": "its energy against competing phases", "series": ["perovskite SrTiO₃ with 2 M for Ti in 8 formula units, with its cations in a quasi-random order, stress-free: M changes", "perovskite SrTiO₃ with n times 1 Hf for Ti, with its cations in a quasi-random order, stress-free: the share changes", "perovskite ATiO₃ with 2 Hf for Ti in 8 formula units, with its cations in a quasi-random order, stress-free: A changes", "perovskite SrMO₃ with 2 Hf for M in 8 formula units, with its cations in a quasi-random order, stress-free: M changes"], "method": "Plane-wave PAW DFT in VASP 6.6.1 (a patched build, r10), at 0 K and without spin, in a neutral periodic cell, Sr₈Ti₆Hf₂O₂₄. It has a cutoff of 600 eV, mostly the GW potentials, a correction for Pulay stress, and 8 k-points, moved a quarter of a step off Γ. Its cations' order is the one in that cell whose pair correlations are nearest to a random alloy's. The learned potential PET-MAD searched for distortions from 34 shaken starts, and PBEsol relaxed its lowest 2 minima and went on from the lowest. As the cell repeats, its added Hf atoms form endless rows of sites under 4 Å apart. Each functional relaxed the atoms and the lattice itself, and went on downhill wherever a vibration at Γ was unstable, alone or with a strain, whose stiffness was taken from the learned potential. So only distortions with this cell's period were tried. Each other phase has its own search and relaxations, in a cell and on a k-mesh of its own. HSE06's energies are for the r²SCAN+rVV10 structures, as PBEsol's on a fine k-mesh plus the hybrid's change from it on a coarse one.", "definitions": "A formula unit is that of the undoped host, SrTiO₃, with its share of any added or missing atoms. Energies have no zero-point or thermal part, and no surfaces. A cell's framework is the bonds of the cations on Ti's sites, up to 1.3 times each one's mean length. The cell counts as its phase while it keeps most of the ideal framework's bonds, gains few others, and keeps roughly its shape, so it may be tilted, distorted, or rebuilt around a dopant. Coordinations are Hoppe's effective ones. Other compounds of these elements, which weren't tried, may lie lower.", "known_errors": ["These energies have no check against measurements for such oxides.", "In four cases, finer k-meshes moved these energies by up to 1.5 meV per formula unit (6% of that difference), and HSE06's by up to 4 meV (1% of that one).", "A doped cell is one arrangement, and not an average over them. So the arrangement, and the cell's shape, can decide the sign of a change, and of a trend with the share.", "The learned potential slightly favours polar forms. Of the first 135 cells that were searched again from another seed, two ended lower, by 1 and 4 meV per formula unit. "], "a_formula_unit_could_split_into": {"perovskite SrTiO₃": 0.75, "perovskite SrHfO₃": 0.25}, "its energy over the compounds into which it could split, in meV per formula unit": {"r²SCAN+rVV10": 56.4, "PBEsol": 53.6, "LDA": 61.3, "HSE06": 56.6, "methods_agree_on_the_sign": "yes"}, "each_phase_in_r²SCAN+rVV10": {"perovskite": {"space_group": "Cc", "a_b_c_A": [3.943, 3.943, 3.959], "volume_per_formula_unit_A3": 61.54, "mean_bond_A_and_coordination": {"Sr": [2.721, 10.4], "Hf": [2.051, 6.0], "Ti": [1.95, 5.7]}, "framework's_bonds": {"ideal": 48, "lost": 0, "new": 0}, "largest_shift_from_an_ideal_site_A": 0.45, "HSE06_gap_eV": 3.75}, "perovskite SrTiO₃": {"space_group": "Cc", "a_b_c_A": [3.899, 3.899, 3.894], "volume_per_formula_unit_A3": 59.2, "mean_bond_A_and_coordination": {"Sr": [2.743, 11.7], "Ti": [1.949, 5.9]}, "framework's_bonds": {"ideal": 24, "lost": 0, "new": 0}, "largest_shift_from_an_ideal_site_A": 0.13, "HSE06_gap_eV": 3.49}, "perovskite SrHfO₃": {"space_group": "Pnma", "a_b_c_A": [4.078, 4.078, 4.071], "volume_per_formula_unit_A3": 67.69, "mean_bond_A_and_coordination": {"Sr": [2.687, 8.2], "Hf": [2.078, 6.0]}, "framework's_bonds": {"ideal": 24, "lost": 0, "new": 0}, "largest_shift_from_an_ideal_site_A": 0.41, "HSE06_gap_eV": 5.86}}, "run_times": ["a search with the learned potential PET-MAD, 4 runs (20 to 40 atoms): 61 to 438 s each on 16 vCPUs (AMD EPYC, Intel Xeon).", "PBEsol relaxation in VASP, 6 runs (40 atoms): 351 to 670 s each on 32 vCPUs (AMD EPYC).", "PBEsol forces on displaced atoms in VASP, 7 runs (40 atoms): 1,102 to 2,272 s each on 32 vCPUs (AMD EPYC, Intel Xeon).", "r²SCAN+rVV10 relaxation in VASP, 2 runs (40 atoms): 1,044 to 2,339 s each on 32 vCPUs (AMD EPYC, Intel Xeon).", "PBEsol permittivity and Born charges by perturbation theory in VASP, 2 runs (40 atoms): 1,740 to 1,870 s each on 32 vCPUs (AMD EPYC).", "r²SCAN+rVV10 forces on displaced atoms in VASP, 7 runs (40 atoms): 831 to 1,635 s each on 32 vCPUs (AMD EPYC, Intel Xeon).", "r²SCAN+rVV10 relaxation under constant forces in VASP, 6 runs (40 atoms): 653 to 2,124 s each on 32 vCPUs (AMD EPYC, Intel Xeon).", "r²SCAN+rVV10 levels on a fine mesh in VASP (40 atoms): 832 s on 32 vCPUs (AMD EPYC).", "PBEsol relaxation under constant forces in VASP, 3 runs (40 atoms): 385 to 1,300 s each on 32 vCPUs (AMD EPYC).", "PBEsol levels on a fine mesh in VASP, 2 runs (40 atoms): 346 to 645 s each on 32 vCPUs (AMD EPYC, Intel Xeon).", "LDA relaxation in VASP (40 atoms): 1,110 s on 32 vCPUs (AMD EPYC).", "LDA forces on displaced atoms in VASP (40 atoms): 1,155 s on 32 vCPUs (AMD EPYC).", "LDA permittivity and Born charges by perturbation theory in VASP (40 atoms): 1,408 s on 32 vCPUs (AMD EPYC).", "LDA relaxation under constant forces in VASP (40 atoms): 842 s on 32 vCPUs (AMD EPYC).", "LDA levels on a fine mesh in VASP (40 atoms): 316 s on 32 vCPUs (Intel Xeon).", "HSE06 single point in VASP, 3 runs (20 to 40 atoms): 371 to 1,038 s each on 32 vCPUs (AMD EPYC, Intel Xeon).", "dielectric-dependent hybrid single point in VASP (40 atoms): 1,013 s on 32 vCPUs (Intel Xeon).", "PBEsol relaxation in VASP, 4 runs (20 atoms): 121 to 316 s each on 16 vCPUs (AMD EPYC, Intel Xeon).", "PBEsol forces on displaced atoms in VASP, 4 runs (20 atoms): 451 to 1,289 s each on 16 vCPUs (AMD EPYC, Intel Xeon).", "r²SCAN+rVV10 relaxation in VASP, 3 runs (20 atoms): 293 to 1,237 s each on 16 vCPUs (AMD EPYC).", "PBEsol permittivity and Born charges by perturbation theory in VASP, 2 runs (20 atoms): 544 to 1,308 s each on 16 vCPUs (AMD EPYC).", "r²SCAN+rVV10 forces on displaced atoms in VASP, 5 runs (20 atoms): 593 to 840 s each on 16 vCPUs (AMD EPYC).", "LDA relaxation in VASP, 2 runs (20 atoms): 301 to 856 s each on 16 vCPUs (AMD EPYC).", "LDA forces on displaced atoms in VASP, 5 runs (20 atoms): 120 to 584 s each on 16 vCPUs (AMD EPYC).", "PBEsol levels on a fine mesh in VASP, 2 runs (20 atoms): 176 to 229 s each on 16 vCPUs (AMD EPYC)."]}